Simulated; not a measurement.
{"reaction": "RhHF5 + AlH3 → RhH2F4 + AlH2F", "what": "Exchange of ligands in the gas: F on Rh changes places with H on the Al of AlH3.", "about": "One reaction of two uncharged molecules in the gas. The first is a precursor for atomic layer or chemical vapour deposition, a fragment of one or the product of its earlier exchanges, and the other a co-reactant, etchant, by-product or radical that it may meet. Such reactions run where doses overlap, and are only analogues of those on a surface. The reaction was listed by rule, so the same pair may react faster in another way, and its molecules may never have been made. Each is taken as a monomer, though some, such as BH3 and many of Al's, dimerise. Formulas show which atoms are joined, and no multiple bonds.", "method": {"program": "PySCF 2.15.1, in Gaussian basis sets with density fitting. Elements beyond Kr have scalar-relativistic core potentials, and lighter ones no relativity.", "search": "The learned potential OrbMol-v2 searched each molecule's shapes, conformers and spins. It sought the path from random guesses with the bonds half made, and by drawing the free molecules together, and followed each saddle down on both sides. Isomers of one complex are taken to interconvert freely.", "structures": "The lowest few forms of each molecule and the lowest path's saddles were relaxed in ωB97X-D3(BJ), in def2-TZVP with def2-SVP on C and H. So were that path's intermediates, and the reactants' complex and the deepest one where the potential binds them by over 34 kJ/mol, in one whole spin. That functional also gave the harmonic vibrations (by finite differences), the dipoles, the Mayer bond orders and the Hirshfeld charges, whose free atoms are spherical, spin-restricted Hartree–Fock ones.", "energies": "Single points on those structures in def2-TZVPD, with no counterpoise correction. ωB97M-V is the main method, and each molecule has the spin that is lowest in it. Open shells are unrestricted, and so is a singlet saddle, pair's complex or molecule with a partly filled d shell, where ωB97X-D3(BJ) finds that lower. Those states were tested for stability only in that functional, from which the others start. The d⁰ molecules of Cr, Ru and Os were tested too, unless a doubt says otherwise, but are taken as open shells only where all four functionals prefer that by 8 kJ/mol or more, since exact exchange favours it. Other singlet molecules are restricted and untested. r²SCAN has no exact exchange, and usually puts barriers too low. Spin–orbit coupling is left out, but for the levels of free O, OH and halogen atoms, which are from separate first-order PBE0 runs in our DFT code.", "CCSD(T)": "On restricted Hartree–Fock orbitals with a frozen core, in def2-TZVPP, plus MP2's change on going to def2-QZVPP. It isn't extrapolated to a complete basis. Transition metals' outer s and p shells, and the d shells of Ga to Br and In to I, are correlated in these valence bases with no counterpoise correction, which overbinds their saddles and complexes (by up to 26 kJ/mol, or 39%, in a few tests in MP2).", "thermal_terms": "Ideal gases at 1 bar, of rigid rotors with unscaled harmonic vibrations, each in one conformer. The entropy of modes under about 100 cm⁻¹ is damped by Grimme's formula. All the methods share these terms.", "rates": "Transition-state theory from the free reactants over each saddle, with Eckart's tunnelling. That is in series with their meeting, as hard spheres 5 Å across, and with the products' parting, by detailed balance with such a meeting (or for a single product, with its falling apart at kT/h). They're forward rates, in the limit of high pressure, with any complex in a steady state. An error of 10 kJ/mol changes one eightfold at 300 °C. The shared entropies' error can be tenfold too, and isn't in the spread."}, "known_errors": ["Against measurements on small molecules, ωB97M-V missed three of our five marks. Its reaction enthalpies are off by 7 kJ/mol on average (8%) in 27 cases with no transition metal, which passed, and by 20 (24%) in 14 with one, which missed. Its 16 rates of abstraction are off threefold on average, which passed. Its 12 other rates are off twentyfold, and their changes between like cases by 106%, which missed. The worst are its only two of transition metals: Ti(NMe2)4 with NH3 is ten million times too slow, for no known reason, and Fe(CO)4 with H2, which changes spin, 20,000 times too fast. Its 20 activation energies are off by 7 kJ/mol (42%), which missed. In that order CCSD(T), which lacks that Ti case, is off by 6%, 16%, elevenfold, eightfold and 21%. Four more cases have no calculated rate. Nearly all the rates are of silanes and germanes, and none is of Mo, W, Ru, Rh or Ir, nor of an exchange between centres, a silylation, an addition to an oxo or a transfer of O.", "In 47 random cases with a rate, most of them small, a separate search from other random starts gave one over ten times higher in 1 (2%), by 300,000 times, and over ten times lower in 2.", "DFT refines only the potential's lowest saddle for a stage, unless that fails. "], "caution": "Some of these results are doubtful; see the notes after them.", "molecules": {"RhHF5": {"spin": "quartet", "other_spins_over_it_kJ_mol": {"doublet, as one determinant that mixes spins (⟨S²⟩ is 1.76 in ωB97M-V), so the pure spin's gap can be far from this": {"ωB97M-V": 28.7, "PW6B95-D3(BJ)": 49.9, "PBE0-D3(BJ)": 57.0, "r²SCAN-D4": 146.2}}, "reacting_bonds": ["Rh–F 1.90 Å, order 0.77"], "charges_e": ["Rh +0.92"], "dipole_D": 2.24, "symmetry_number": 1}, "AlH3": {"spin": "singlet", "reacting_bonds": ["Al–H 1.59 Å, order 0.95"], "charges_e": ["Al +0.49"], "dipole_D": 0.0, "symmetry_number": 6}, "RhH2F4": {"spin": "quartet", "reacting_bonds": ["Rh–H 1.51 Å, order 0.87"], "charges_e": ["Rh +0.77"], "dipole_D": 0.02, "symmetry_number": 4}, "AlH2F": {"spin": "singlet", "reacting_bonds": ["Al–F 1.66 Å, order 1.08"], "charges_e": ["Al +0.61"], "dipole_D": 1.37, "symmetry_number": 2}}, "reaction_enthalpy_at_298_K_kJ_mol": {"ωB97M-V": -268.4, "PW6B95-D3(BJ)": -255.4, "PBE0-D3(BJ)": -247.1, "r²SCAN-D4": -188.3, "CCSD(T)": -291.9, "range": "103.6 kJ/mol, 41% of their mean size", "signs": "agree"}, "of_which_zero_point_kJ_mol": -9.7, "reaction_entropy_at_298_K_J_mol_K": 21.6, "ωB97M-V_reaction_free_energy_at_1_bar_kJ_mol": {"100 °C": -276.7, "200 °C": -279.4, "300 °C": -282.4, "400 °C": -285.4}, "paths": [{"whole_spin": "quartet", "tries": 64, "path": "The lowest found. A lower one may exist.", "lowest_complexes_found": [{"what": "the reactants' complex", "enthalpy_over_the_free_reactants_at_298_K_kJ_mol": {"ωB97M-V": -408.7, "PW6B95-D3(BJ)": -394.5, "PBE0-D3(BJ)": -383.8, "r²SCAN-D4": -347.5, "range": "61.2 kJ/mol, 16% of their mean size", "signs": "agree"}, "entropy_at_298_K_J_mol_K": -149.8, "parting": ["Rh–F 2.21 Å, order 0.25", "Al–H 1.67 Å, order 0.70"], "forming": ["Rh–H 3.96 Å, order 0.00", "Al–F 1.77 Å, order 0.69"], "other_bonds_between_the_two": ["F–Al 1.91 Å, order 0.46"], "charge_on_the_first_reactants_atoms_e": -0.11, "spin_on_them": 2.03}]}], "rates": {"no_saddle": "The methods enter only by the reaction's free energy, so their agreement says nothing of the rate's error.", "°C": [100, 200, 300, 400], "log10_rate_constant_cm3_per_molecule_and_s": {"hard spheres": [-9.4, -9.3, -9.3, -9.2]}, "ωB97M-V_log10_chance_per_collision": [0.0, 0.0, 0.0, 0.0], "ωB97M-V_limited_at_300_°C_by": "the reactants' meeting, so this is only a ceiling, and the need to line up can make the real rate far lower"}, "doubts": ["Some of these results are doubtful; see the notes after them."], "notes_on_the_results": {"caution": ["No doublet minimum was found for RhH2F4. In ωB97X-D3(BJ) every such start rearranged, the best to a form at least 426 kJ/mol lower, in which a new F–H bond has formed. So the values below are for a high-lying quartet, and not for what the pair would really form."], "doubts": ["CCSD(T) is unsure for RhHF5, whose T1 diagnostic is 0.085.", "In ωB97X-D3(BJ) RhHF5 has a doublet form at least 350 kJ/mol lower, in which a new F–H bond has formed and a ligand has left the Rh, so it may not last.", "In ωB97X-D3(BJ) RhH2F4 has a doublet form at least 426 kJ/mol lower, in which a new F–H bond has formed, so it may not last.", "At 100 °C and 1 bar a complex's free energy in ωB97M-V is 76 kJ/mol under both the free reactants' and the products'. So once collisions have cooled it the pair can be held there, and the products may come far more slowly than this rate, which counts only free reactants."]}, "run_times": ["search over shapes, conformers and spins, with the learned potential OrbMol-v2, 4 runs (4 to 7 atoms): 10 to 30 s each on 4 vCPUs (AMD EPYC, Intel Xeon).", "ωB97X-D3(BJ) relaxations and vibrations, and single points in four functionals, in PySCF, 2 runs (7 atoms): 3,082 to 6,149 s each on 16 vCPUs (AMD EPYC).", "ωB97X-D3(BJ) relaxations and vibrations, and single points in four functionals, in PySCF, 2 runs (4 atoms): 15 to 22 s each on 4 vCPUs (AMD EPYC).", "search for a reaction's path, with the learned potential OrbMol-v2 (11 atoms): 138 s on 16 vCPUs (Intel Xeon).", "ωB97X-D3(BJ) single points along a path, in PySCF, 2 runs (11 atoms): 1,651 to 4,398 s each on 8 vCPUs (AMD EPYC, Intel Xeon).", "ωB97X-D3(BJ) relaxation of a complex, in PySCF (11 atoms): 980 s on 8 vCPUs (AMD EPYC).", "ωB97X-D3(BJ) relaxation of a complex, its vibrations, and single points in four functionals, in PySCF (11 atoms): 1,650 s on 8 vCPUs (AMD EPYC).", "CCSD(T) in a triple-zeta basis, and MP2 in that and a quadruple-zeta one, in PySCF, 2 runs (7 atoms): 2,745 to 5,362 s each on 16 vCPUs (AMD EPYC).", "CCSD(T) in a triple-zeta basis, and MP2 in that and a quadruple-zeta one, in PySCF, 2 runs (4 atoms): 7 to 49 s each on 4 vCPUs (AMD EPYC)."]}